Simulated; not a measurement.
{"formula": "SbSiSe3", "space_group": "R-3", "property": "band gap", "method": {"name": "HSE06, without phonons or spin–orbit coupling, but for the values that name the coupling", "program": "dft"}, "notes": ["The change that spin–orbit coupling makes to the gap is from HSE06 made self-consistent with it.", "In our tests on 16 gaps under 4 eV, HSE06 with the coupling was 0.2 eV narrower than measured on average, and it can be 1 eV narrower in an ionic crystal.", "Coordinates of k are in the reciprocal axes of the conventional cell."], "structure": {"cell": {"a": 6.701, "c": 20.375}, "sites": [["Sb", "6c", 0, 0, 0.1664], ["Si", "6c", 0, 0, 0.4439], ["Se", "18f", 0.0004, 0.3259, 0.5902]], "relaxed_in": "r²SCAN+rVV10", "starting_structure": "a guess, made by putting other elements into a known structure and scaling its cell"}, "values": {"band_gap_eV": 0.98, "gap_type": "direct", "valence_top_at": "zone-boundary point k = (0, 0, 1.5)", "conduction_bottom_at": "zone-boundary point k = (0, 0, 1.5)", "least_direct_gap_eV": 0.98, "band_gap_with_spin_orbit_eV": 0.89, "least_direct_gap_with_spin_orbit_eV": 0.89}, "ground_state": {"method": "r²SCAN+rVV10", "program": "dft", "energy_above_hull_meV_per_atom": 24, "band_gap_eV": 0.73, "band_gap_with_spin_orbit_eV": 0.65, "magnetic_order": "none"}, "notes_on_the_results": {"on_the_method": {"known_error": "In our tests on 27 semiconductors to which it gave under 1 eV, HSE06 missed the measured gap by 0.2 eV on average."}}, "run_times": {"this_property": ["HSE06 single point with band energies, 2 runs (10 atoms, bands at 1 k-point): 30 s (16 k-points) and 40 s (4×4×4 k-mesh) on 16 vCPUs (AMD EPYC).", "HSE06+SOC single point with band energies (10 atoms, 16 k-points, bands at 1 k-point): 93 s on 16 vCPUs (AMD EPYC).", "Together these used 43 vCPU-minutes."]}}